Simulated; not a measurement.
{"series": "Rh clusters on Si(100)-(2×1), with one NH₂ and one H on each dimer, and every NH₂ on the same side of the row", "what_changes": "the number of atoms", "about": "These values are gathered from the members' own records, and the series may have further members that aren't given here. A pair of members is compared in the methods that have both. The methods disagree on it if two put it in opposite orders, each by more than any stated margin, and it's otherwise too close to tell if one is within that margin. Signs are counted likewise. A percentage is null where the mean size is within the margin. Agreement between methods doesn't show that they're right.", "quantities": [{"quantity": "energy per atom over the bulk metal, in eV", "methods_and_checks": ["Slab DFT in our DFT code, on the lowest flat and heaped clusters that a search with learned potentials and DFT found. Each semilocal method relaxed those, and any hybrid's or VASP's values are single points. A positive binding is a gain. One that breaks or much stretches a bond of the slab counts as reacted, and is used only where no other was found, or where most clusters react. A cluster is heaped if an atom sits on top of others, or stands over 1.2 Å above one and clearly further from the slab, so an upright one counts. Any other is called flat, and can be tilted, puckered or even three-dimensional. Either may be a saddle. This method missed our own marks against measurements. In r²SCAN+rVV10, dimers' binding on metals had a median error of 47% (0.09 eV; always guessing the measured median gives 34%), too strong in 6 of 14, with the right sign in 10 of 11 changes over 0.1 eV. Lone atoms' binding, nearly all on metals, had a median error of 26% (0.53 eV; always guessing the measured median gives 15%), too strong in 21 of 26, with the right sign in 48 of 62 changes over 0.1 eV. Whether the flat cluster of six is the lower gave the observed wetting in 50 of 59 pairs, and wrongly said 'wets' in 9 and 'does not wet' in 0, while guessing that metals alone are wetted gets 50. No nitride, silica or passivated face was among these. The search can miss a form's lowest cluster, and the slab, its mesh or a sheet's cell can be too small. A search of twice the effort from another seed, on 25 random pairs whose surface mostly stays intact, ended over 0.1 eV lower for 8 of 129 structures and as much higher for 1 (by at most 1.2 eV, or 11% of that one's binding against free atoms). It found 6 forms that the first hadn't, and missed 3. With a denser mesh (and a metal one layer thicker) or a wider sheet, the binding per atom of 12 clusters of four against free atoms moved by at most 0.09 eV (2%). Heaped less flat moved by at most 0.11 eV (10% of its mean size), but for one case whose new search missed the lowest heap, by 2.0 eV."], "members": [{"member": "2 atoms", "note": "The cluster that the energies use lies wholly beneath the slab's top layer, so they say nothing of how the metal binds to this surface or wets it. The surface reacts, and a lower structure may well have been missed.", "r²SCAN+rVV10": 0.67, "PBEsol": 0.43, "rev-vdW-DF2": 0.71}, {"member": "3 atoms", "note": "The surface reacts, and a lower structure may well have been missed.", "r²SCAN+rVV10": 0.35, "PBEsol": 0.08, "rev-vdW-DF2": 0.35}], "agreement": {"margin": 0.04, "all methods": {"on_each_member's_sign": {"agree": 2, "disagree": 0}, "on_each_pair's_order": {"agree": 1, "disagree": 0}}, "PBEsol against r²SCAN+rVV10": {"on_each_member's_sign": {"agree": 2, "disagree": 0}, "on_each_pair's_order": {"agree": 1, "disagree": 0}, "mean_difference": -0.255, "mean_absolute_difference_as_percent_of_the_mean_size": 50.0, "mean_absolute_difference_in_changes_between_members_as_percent_of_their_mean_size": 9.4}, "rev-vdW-DF2 against r²SCAN+rVV10": {"on_each_member's_sign": {"agree": 2, "disagree": 0}, "on_each_pair's_order": {"agree": 1, "disagree": 0}, "mean_difference": 0.02, "mean_absolute_difference_as_percent_of_the_mean_size": 3.9, "mean_absolute_difference_in_changes_between_members_as_percent_of_their_mean_size": 12.5}}}]}